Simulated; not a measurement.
{"formula": "MoRh4Pt4", "space_group": "I4/mmm", "property": "plasma frequency and Fermi velocity", "method": {"name": "r²SCAN", "program": "The DFT code and BoltzTraP2 26.3.1", "known_error": "In our tests on 28 metals, its plasma frequencies missed the measured ones by 13% in the median and were mostly too high, most of all in the magnets Fe and FeSn, at 1.7 and 2.6 times the measured."}, "notes": ["BoltzTraP2 interpolated the bands from 2418 irreducible k-points. The sums over the Fermi surface are at 300 K, without spin–orbit coupling. The plasma frequency is Drude's, unscreened. All electrons are taken to have one mean free path λ, which isn't calculated. Correlations that make electrons heavier are left out."], "structure": {"cell": {"a": 8.196, "c": 3.893}, "sites": [["Mo", "2a", 0, 0, 0], ["Rh", "8i", 0.3316, 0, 0], ["Pt", "8h", 0.336, 0.336, 0]], "relaxed_in": "r²SCAN", "starting_structure": "a guess, made by putting other elements into another crystal's structure, and relaxing or resizing it with learned potentials"}, "values": {"plasma_frequency_eV": 5.48, "rms_fermi_velocity_1e5_m_per_s": 4.21, "resistivity_times_mean_free_path_1e-16_ohm_m2": 7.46, "lowest_plasma_frequency_eV": 5.37, "highest_plasma_frequency_eV": 5.68, "resistivity_times_mean_free_path_along_best_axis_1e-16_ohm_m2": 6.73, "resistivity_times_mean_free_path_along_worst_axis_1e-16_ohm_m2": 7.89}, "ground_state": {"method": "r²SCAN", "program": "dft", "energy_above_hull_meV_per_atom": 9, "magnetic_order": "none"}, "notes_on_the_results": {"notes": ["The plasma frequency is 5.37 eV in the ab plane and 5.68 along c, with a root mean square of 5.48. On their own k-mesh, these sums have 0.94 states per eV and atom at the Fermi level.", "The resistivity times λ is 7.89 × 10⁻¹⁶ Ω m² in the ab plane and 6.73 along c, with a harmonic mean of 7.46."]}, "run_times": {"this_property": ["r²SCAN single point with band energies, 2 runs (9 atoms, 320 k-points): 13 s (bands at 78 k-points) and 21 s (bands at 159 k-points) on 4 vCPUs (AMD EPYC).", "r²SCAN single point with band energies, 9 runs (9 atoms, 320 k-points): from 12 s (bands at 357 k-points) to 29 s (bands at 320 k-points) on 16 vCPUs, summing to 2.6 min.", "BoltzTraP2, band interpolation and Boltzmann transport, 5 runs (9 atoms, 8 bands): from 6 s (78 irreducible k-points) to 50 s (2,418 irreducible k-points) on 4 vCPUs (AMD EPYC), summing to 81 s.", "Together these used 50 vCPU-minutes."]}}